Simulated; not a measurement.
{"formula": "Mg5Ga5Sn", "space_group": "P-6m2", "property": "plasma frequency and Fermi velocity", "method": {"name": "r²SCAN", "program": "The DFT code and BoltzTraP2 26.3.1", "known_error": "In our tests on 28 metals, its plasma frequencies missed the measured ones by 13% in the median and were mostly too high, most of all in the magnets Fe and FeSn, at 1.7 and 2.6 times the measured."}, "notes": ["BoltzTraP2 interpolated the bands from 520 irreducible k-points. The sums over the Fermi surface are at 300 K, without spin–orbit coupling. The plasma frequency is Drude's, unscreened. All electrons are taken to have one mean free path λ, which isn't calculated. Correlations that make electrons heavier are left out."], "structure": {"cell": {"a": 5.163, "c": 9.644}, "sites": [["Mg", "1a", 0, 0, 0], ["Mg", "2h", "1/3", "2/3", 0.3256], ["Mg", "2i", "2/3", "1/3", 0.1715], ["Ga", "2g", 0, 0, 0.2743], ["Ga", "3k", 0.829, 0.171, 0.5], ["Sn", "1c", "1/3", "2/3", 0]], "relaxed_in": "r²SCAN", "starting_structure": "a guess, made by putting other elements into another crystal's structure, and relaxing or resizing it with learned potentials"}, "values": {"plasma_frequency_eV": 4.68, "rms_fermi_velocity_1e5_m_per_s": 8.06, "resistivity_times_mean_free_path_1e-16_ohm_m2": 20.0, "lowest_plasma_frequency_eV": 4.18, "highest_plasma_frequency_eV": 4.91, "resistivity_times_mean_free_path_along_best_axis_1e-16_ohm_m2": 18.8, "resistivity_times_mean_free_path_along_worst_axis_1e-16_ohm_m2": 23.2}, "ground_state": {"method": "r²SCAN", "program": "dft", "energy_above_hull_meV_per_atom": 136, "magnetic_order": "none"}, "notes_on_the_results": {"notes": ["The plasma frequency is 4.91 eV in the ab plane and 4.18 along c, with a root mean square of 4.68. On their own k-mesh, these sums have 0.26 states per eV and atom at the Fermi level.", "The resistivity times λ is 18.8 × 10⁻¹⁶ Ω m² in the ab plane and 23.2 along c, with a harmonic mean of 20.0."]}, "run_times": {"this_property": ["r²SCAN single point with band energies (11 atoms, 256 k-points, bands at 36 k-points): 38 s on 4 vCPUs (Intel Xeon).", "r²SCAN single point with band energies, 6 runs (11 atoms, 256 k-points): from 9 s (bands at 84 k-points) to 31 s (bands at 320 k-points) on 16 vCPUs, summing to 2.0 min.", "BoltzTraP2, band interpolation and Boltzmann transport, 4 runs (11 atoms, 5 bands): from 7 s (36 irreducible k-points) to 15 s (222 irreducible k-points) on 4 vCPUs (AMD EPYC), summing to 45 s.", "Together these used 37 vCPU-minutes."]}}